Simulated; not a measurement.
{"material": "F-43m CuCl(110) on P-3m1 TiS₂(0001)", "family": "junctions of semiconductors and insulators", "design": {"substrate": "TiS2", "film": "CuCl", "fit": 1}, "method": "One abrupt interface between two stoichiometric slabs in vacuum, at 0 K, with the film strained to the substrate. Indices are on the axes of each space group's standard setting. Each crystal was relaxed beforehand in r²SCAN+rVV10 in VASP. The learned potential PET-MAD ranked its faces and endings, and with D3 chose the arrangement, and but for magnetic metals and some other magnets set the film's thinning and inner displacements and each slab's far face, which DFT holds as they are. r²SCAN+rVV10 in our DFT code (PAW, 480 eV, dipole correction) relaxed up to 6 Å on each side of the interface, and the same atoms of each slab alone, for up to three pairs of endings. The values are those of the pair with the highest work of separation less the cost of its two cuts, which is the potential's less what the bare slabs gain in DFT. Band edges are those of the unstrained bulk crystals in HSE06, plus any spin–orbit shift from r²SCAN in VASP, lined up by the atoms' potentials in each slab's middle, and followed to the interface along any field there.", "check_against_measurements": {"summary": "The valence offsets were compared with published measurements on 103 pairs, whatever face was measured, and the conduction offsets on 40, many of them derived from measured gaps. They were 0.91 and 0.93 eV off (root mean square). Half of the valence offsets were within 0.38 eV, but 19 missed by over 1 eV, and the worst by 3.9 eV. Sorted afterwards, those with a face that is said to be made neutral by a partly filled plane, or with a warning of a field, did no better than predicting no change, and those with a gap of over 6 eV were about 1.2 eV off. The work and the dipole are unchecked. About a fifth of the library was added after this comparison: most of its magnets, ordered alloys and semimetals, every crystal of over 24 atoms, and those with Pr, Nd or a noble gas.", "properties": {"valence offset": {"bar": "missed, with a mean error in a change of 0.92 eV, against a bar of 0.35 and 1.76 for predicting no change", "least_change_taken_as_resolved": "0.95 eV"}, "conduction offset": {"bar": "missed, with a mean error in a change of 0.70 eV, against a bar of 0.35 and 1.42 for predicting no change", "least_change_taken_as_resolved": "0.95 eV"}}}, "known_limit": "Our DFT code often warns that a k-mesh, which is shifted off Γ, lacks the crystal's symmetry. For 107 bulk crystals with that warning, the HSE06 gaps were within 0.1 eV of VASP's. Its effect on the slabs is untested.", "warnings": ["Nothing tests how far the two crystals would react in time, or whether this interface could be grown. Other faces, endings or oxygen contents can give very different values."], "caution": "Some of these results are doubtful; see the notes after them.", "substrate": {"formula": "TiS2", "space_group": "P-3m1", "lattice_lengths_A": [3.412, 3.412, 5.724], "face": "(0001)", "cells_in_the_ending": 1, "outer_planes_before_relaxing": "S, Ti at 1.4 Å, S at 2.8 Å", "on_the_relaxed_bare_face": "each element's outermost atom lies at a depth of 0.0 Å for S and 1.4 Å for Ti", "hse06_gap_eV": 0.61, "r2scan_rvv10_gap_without_spin_orbit_coupling_eV": 0.12, "spin_orbit_coupling_included": false, "bare_ionisation_energy_eV": 6.28, "bare_electron_affinity_eV": 5.67}, "film": {"formula": "CuCl", "space_group": "F-43m", "lattice_lengths_A": [5.329, 5.329, 5.329], "face": "(110)", "cells_in_the_ending": 1, "outer_planes_before_relaxing": "CuCl, CuCl at 1.9 Å", "on_the_relaxed_bare_face": "each element's outermost atom lies at a depth of 0.0 Å for Cl and 1.1 Å for Cu", "note": "The lattice lengths are the unstrained crystal's, and the bare levels the strained film's.", "hse06_gap_eV": 2.36, "r2scan_rvv10_gap_without_spin_orbit_coupling_eV": 0.94, "spin_orbit_coupling_included": true, "bare_ionisation_energy_eV": 5.99, "bare_electron_affinity_eV": 3.63}, "fit": "5 cells of CuCl(110) on 10 of TiS₂(0001), with [1-1-1] along [5-4-10], in 100.8 Å² and 240 atoms; the film is strained by +5.0% and −4.3% in the plane and −0.9% along its normal", "values": {"valence_offset_eV": -0.73, "conduction_offset_eV": 1.02, "work_of_separation_J_per_m2": 0.44, "shortest_distance_across_A": 2.2, "interface_dipole_eV": -1.02, "alignment": "straddling (type I), with the lower conduction edge in TiS₂ and the higher valence edge in TiS₂"}, "standard_errors": {"valence_offset_eV": 0.2, "conduction_offset_eV": 0.2, "interface_dipole_eV": 0.2}, "definitions": {"valence_offset_eV": "The film's valence edge less the substrate's.", "conduction_offset_eV": "The film's conduction edge less the substrate's.", "work_of_separation_J_per_m2": "The energy to part the interface into two relaxed slabs, with the film still strained.", "shortest_distance_across_A": "The shortest distance between an atom of the substrate and one of the film.", "interface_dipole_eV": "How far joining raises the film's levels against the substrate's, from where a common vacuum level puts them.", "standard_errors": "Rough allowances for tied endings, a field in a slab, charge in r²SCAN's bands or a semimetal's gap on the k-mesh. They aren't statistical, and leave out the method's own error."}, "search": ["the learned potential PET-MAD, with D3's dispersion, relaxed 32 placings, and has a work of separation of 0.59 J/m² for this one", "TiS₂ ends, before relaxing and in one cell of its face, in S, Ti at 1.4 Å, S at 2.8 Å", "CuCl ends, before relaxing and in one cell of its face, in CuCl, CuCl at 1.9 Å"], "other_endings": [], "bonding": "shortest distance across 2.20 Å (Cu–S, the film's atom first); contacts within 1.17 times their covalent radii and 0.7 Å of both atoms' shortest: Cu–S 8.9 per nm² at 2.20–2.35 Å, Cu–Ti 1.0 per nm² at 2.97 Å", "structure": {"cell_A": [[-1.706, 8.865, 0.0], [-10.237, -5.91, 0.0], [0.0, 0.0, 57.6]], "symbols": "S Ti S S Ti S S Ti S S Ti S S Ti S S Ti S S Ti S S Ti S S Ti S S Ti S S Ti S S Ti S S Ti S S Ti S S Ti S S Ti S S Ti S S Ti S S Ti S S Ti S S Ti S S Ti S S Ti S S Ti S S Ti S S Ti S S Ti S S Ti S S Ti S S Ti S S Ti S S Ti S S Ti S S Ti S S Ti S S Ti S S Ti S S Ti S S Ti S S Ti S Cu Cl Cu Cl Cu Cl Cu Cl Cu Cl Cu Cl Cu Cl Cu Cl Cu Cl Cu Cl Cu Cl Cu Cl Cu Cl Cu Cl Cu Cl Cu Cl Cu Cl Cu Cl Cu Cl Cu Cl Cu Cl Cu Cl Cu Cl Cu Cl Cu Cl Cu Cl Cu Cl Cu Cl Cu Cl Cu Cl Cu Cl Cu Cl Cu Cl Cu Cl Cu Cl Cu Cl Cu Cl Cu Cl Cu Cl Cu Cl Cu Cl Cu Cl Cu Cl Cu Cl Cu Cl Cu Cl Cu Cl Cu Cl Cu Cl Cu Cl Cu Cl Cu Cl Cu Cl Cu Cl Cu Cl Cu Cl Cu Cl Cu Cl Cu Cl Cu Cl", "substrate_atoms": 120, "positions_from_the_learned_potential_A": [[-6.83, -1.98, 7.13], [-8.54, -2.97, 8.54], [-8.53, -0.99, 9.95], [-6.82, -1.97, 12.86], [-8.53, -2.96, 14.26], [-8.53, -0.98, 15.67], [-6.82, -1.97, 18.58], [-8.53, -2.96, 19.99], [-8.53, -0.98, 21.39], [-6.79, -1.94, 24.33], [-8.55, -2.97, 25.62], [-8.51, -1.01, 27.1], [-8.53, 0.98, 7.13], [-10.24, -0.01, 8.54], [-10.24, 1.97, 9.95], [-8.53, 0.98, 12.86], [-10.24, 0.0, 14.26], [-10.24, 1.97, 15.67], [-8.53, 0.98, 18.58], [-10.24, 0.0, 19.99], [-10.24, 1.97, 21.39], [-8.53, 0.99, 24.32], [-10.24, -0.03, 25.71], [-10.24, 1.97, 27.15], [-5.12, 6.89, 7.13], [-6.83, 5.9, 8.54], [-5.12, -0.99, 9.95], [-3.41, -1.97, 12.86], [-5.12, -2.96, 14.26], [-5.12, -0.98, 15.67], [-3.41, -1.97, 18.58], [-5.12, -2.96, 19.99], [-5.12, -0.98, 21.39], [-5.12, 6.87, 24.33], [-5.11, -2.92, 25.74], [-5.11, -0.96, 27.26], [-5.12, 0.98, 7.13], [-6.83, -0.01, 8.54], [-6.83, 1.97, 9.95], [-5.12, 0.98, 12.86], [-6.82, 0.0, 14.26], [-6.82, 1.97, 15.67], [-5.12, 0.98, 18.58], [-6.82, 0.0, 19.99], [-6.82, 1.97, 21.39], [-5.13, 1.0, 24.33], [-6.81, 0.05, 25.72], [-6.9, 1.97, 27.17], [-6.83, 3.93, 7.13], [-8.54, 2.94, 8.54], [-8.53, 4.92, 9.95], [-6.82, 3.94, 12.86], [-8.53, 2.96, 14.26], [-8.53, 4.93, 15.67], [-6.82, 3.94, 18.58], [-8.53, 2.96, 19.99], [-8.53, 4.93, 21.39], [-6.82, 3.96, 24.35], [-8.56, 2.98, 25.67], [-6.87, -3.92, 27.11], [-1.71, 0.98, 7.13], [-3.42, -0.01, 8.54], [-3.41, 1.97, 9.95], [-1.71, 0.98, 12.86], [-3.41, 0.0, 14.26], [-3.41, 1.97, 15.67], [-1.71, 0.98, 18.58], [-3.41, 0.0, 19.99], [-3.41, 1.97, 21.39], [-1.72, 0.92, 24.27], [-3.43, 0.0, 25.71], [-3.36, 1.99, 27.09], [-3.41, 3.93, 7.13], [-5.12, 2.94, 8.54], [-5.12, 4.92, 9.95], [-3.41, 3.94, 12.86], [-5.12, 2.96, 14.26], [-5.12, 4.93, 15.67], [-3.41, 3.94, 18.58], [-5.12, 2.96, 19.99], [-5.12, 4.93, 21.39], [-3.44, 3.89, 24.3], [-5.15, 2.97, 25.78], [-5.1, 4.95, 27.2], [-10.24, 3.93, 7.13], [-1.71, 8.85, 8.54], [-10.24, -3.94, 9.95], [-8.53, -4.93, 12.86], [0.0, 0.0, 14.26], [-10.24, -3.94, 15.67], [-8.53, -4.93, 18.58], [0.0, 0.0, 19.99], [-10.24, -3.94, 21.39], [-10.25, 3.92, 24.26], [-1.72, 8.84, 25.7], [-10.23, -3.96, 27.1], [-10.24, -1.98, 7.13], [-1.71, 2.94, 8.54], [-1.71, 4.92, 9.95], [-10.24, -1.97, 12.86], [-1.71, 2.96, 14.26], [-1.71, 4.93, 15.67], [-10.24, -1.97, 18.58], [-1.71, 2.96, 19.99], [-1.71, 4.93, 21.39], [-10.24, -1.96, 24.25], [-1.65, 2.88, 25.61], [-1.71, 4.84, 27.12], [-1.71, 6.89, 7.13], [-3.42, 5.9, 8.54], [-3.41, 7.88, 9.95], [-1.71, 6.9, 12.86], [-3.41, 5.91, 14.26], [-3.41, 7.88, 15.67], [-1.71, 6.9, 18.58], [-3.41, 5.91, 19.99], [-3.41, 7.88, 21.39], [-1.7, 6.86, 24.29], [-3.36, 5.82, 25.65], [-3.44, 7.79, 27.07], [-9.59, -3.26, 49.36], [-1.29, 3.15, 50.47], [-8.34, 0.74, 48.43], [-8.19, -1.79, 48.32], [-9.39, -2.99, 46.85], [-1.41, 3.05, 46.31], [-8.97, 0.14, 44.64], [-8.55, -2.13, 44.64], [-9.48, -3.11, 42.78], [-1.56, 2.89, 42.78], [-8.97, 0.14, 40.91], [-8.55, -2.13, 40.91], [-9.48, -3.11, 39.04], [-1.56, 2.89, 39.04], [-8.97, 0.14, 37.18], [-8.55, -2.13, 37.18], [-9.48, -3.11, 35.31], [-1.56, 2.89, 35.31], [-8.89, 0.18, 33.3], [-8.53, -2.09, 33.53], [-9.99, -3.6, 31.75], [-1.72, 3.28, 31.66], [-10.17, -0.85, 28.58], [-8.96, -2.3, 30.04], [-3.11, -1.49, 49.36], [-5.05, -0.99, 50.47], [-1.85, 2.51, 48.43], [-1.7, -0.02, 48.32], [-2.91, -1.22, 46.85], [-5.17, -1.09, 46.31], [-2.49, 1.92, 44.64], [-2.07, -0.36, 44.64], [-3.0, -1.33, 42.78], [-5.31, -1.25, 42.78], [-2.49, 1.92, 40.91], [-2.07, -0.36, 40.91], [-3.0, -1.33, 39.04], [-5.31, -1.25, 39.04], [-2.49, 1.92, 37.18], [-2.07, -0.36, 37.18], [-3.0, -1.33, 35.31], [-5.31, -1.25, 35.31], [-1.85, 1.76, 33.23], [-2.13, -0.41, 33.45], [-3.22, -1.16, 30.96], [-5.36, -1.14, 31.54], [-3.71, 0.31, 28.6], [-1.74, 0.16, 30.02], [-8.57, 3.24, 49.36], [-10.5, 3.74, 50.47], [-5.61, -1.63, 48.43], [-7.16, 4.71, 48.32], [-8.37, 3.51, 46.85], [-10.63, 3.64, 46.31], [-6.24, -2.22, 44.64], [-7.53, 4.37, 44.64], [-8.46, 3.39, 42.78], [-10.77, 3.48, 42.78], [-6.24, -2.22, 40.91], [-7.53, 4.37, 40.91], [-8.46, 3.39, 39.04], [-10.77, 3.48, 39.04], [-6.24, -2.22, 37.18], [-7.53, 4.37, 37.18], [-8.46, 3.39, 35.31], [-10.77, 3.48, 35.31], [-6.27, -2.16, 33.3], [-7.37, 4.47, 33.62], [-7.84, 3.07, 31.92], [-10.34, 3.54, 31.72], [-7.28, -3.43, 29.22], [-7.22, 4.4, 30.1], [-2.08, 5.01, 49.36], [-4.02, 5.51, 50.47], [-11.07, 3.1, 48.43], [-10.92, 0.57, 48.32], [-1.88, 5.29, 46.85], [-4.14, 5.41, 46.31], [-11.7, 2.51, 44.64], [-11.28, 0.23, 44.64], [-1.97, 5.17, 42.78], [-4.29, 5.25, 42.78], [-11.7, 2.51, 40.91], [-11.28, 0.23, 40.91], [-1.97, 5.17, 39.04], [-4.29, 5.25, 39.04], [-11.7, 2.51, 37.18], [-11.28, 0.23, 37.18], [-1.97, 5.17, 35.31], [-4.29, 5.25, 35.31], [-11.91, 2.9, 33.11], [-11.19, 0.45, 33.64], [-2.11, 5.61, 31.87], [-4.3, 5.51, 31.44], [-1.8, 8.07, 28.57], [-11.21, 0.57, 30.04], [-5.84, 0.87, 49.36], [-7.78, 1.38, 50.47], [-4.58, 4.88, 48.43], [-4.43, 2.35, 48.32], [-5.64, 1.15, 46.85], [-7.9, 1.27, 46.31], [-5.22, 4.28, 44.64], [-4.8, 2.0, 44.64], [-5.73, 1.03, 42.78], [-8.04, 1.12, 42.78], [-5.22, 4.28, 40.91], [-4.8, 2.0, 40.91], [-5.73, 1.03, 39.04], [-8.04, 1.12, 39.04], [-5.22, 4.28, 37.18], [-4.8, 2.0, 37.18], [-5.73, 1.03, 35.31], [-8.04, 1.12, 35.31], [-5.05, 4.24, 33.09], [-4.69, 2.05, 33.56], [-5.94, 1.16, 31.9], [-8.11, 0.95, 31.37], [-5.8, 3.33, 28.57], [-4.74, 1.91, 30.02]], "relaxed_positions_A": [[-6.83, -1.98, 7.13], [-8.54, -2.97, 8.54], [-8.53, -0.99, 9.95], [-6.82, -1.97, 12.86], [-8.53, -2.96, 14.26], [-8.53, -0.98, 15.67], [-6.82, -1.97, 18.58], [-8.53, -2.96, 19.99], [-8.53, -0.98, 21.39], [-6.8, -1.93, 24.33], [-8.56, -2.97, 25.62], [-8.53, -1.01, 27.08], [-8.53, 0.98, 7.13], [-10.24, -0.01, 8.54], [-10.24, 1.97, 9.95], [-8.53, 0.98, 12.86], [-10.24, 0.0, 14.26], [-10.24, 1.97, 15.67], [-8.53, 0.98, 18.58], [-10.24, 0.0, 19.99], [-10.24, 1.97, 21.39], [-8.53, 1.01, 24.32], [-10.24, -0.02, 25.69], [-10.26, 1.98, 27.14], [-5.12, 6.89, 7.13], [-6.83, 5.9, 8.54], [-5.12, -0.99, 9.95], [-3.41, -1.97, 12.86], [-5.12, -2.96, 14.26], [-5.12, -0.98, 15.67], [-3.41, -1.97, 18.58], [-5.12, -2.96, 19.99], [-5.12, -0.98, 21.39], [-5.13, 6.88, 24.32], [-5.11, -2.92, 25.72], [-5.11, -0.95, 27.23], [-5.12, 0.98, 7.13], [-6.83, -0.01, 8.54], [-6.83, 1.97, 9.95], [-5.12, 0.98, 12.86], [-6.82, 0.0, 14.26], [-6.82, 1.97, 15.67], [-5.12, 0.98, 18.58], [-6.82, 0.0, 19.99], [-6.82, 1.97, 21.39], [-5.13, 1.0, 24.32], [-6.81, 0.06, 25.71], [-6.89, 1.97, 27.17], [-6.83, 3.93, 7.13], [-8.54, 2.94, 8.54], [-8.53, 4.92, 9.95], [-6.82, 3.94, 12.86], [-8.53, 2.96, 14.26], [-8.53, 4.93, 15.67], [-6.82, 3.94, 18.58], [-8.53, 2.96, 19.99], [-8.53, 4.93, 21.39], [-6.82, 3.96, 24.35], [-8.56, 2.98, 25.69], [-6.88, -3.91, 27.1], [-1.71, 0.98, 7.13], [-3.42, -0.01, 8.54], [-3.41, 1.97, 9.95], [-1.71, 0.98, 12.86], [-3.41, 0.0, 14.26], [-3.41, 1.97, 15.67], [-1.71, 0.98, 18.58], [-3.41, 0.0, 19.99], [-3.41, 1.97, 21.39], [-1.72, 0.95, 24.25], [-3.42, 0.0, 25.68], [-3.36, 1.98, 27.09], [-3.41, 3.93, 7.13], [-5.12, 2.94, 8.54], [-5.12, 4.92, 9.95], [-3.41, 3.94, 12.86], [-5.12, 2.96, 14.26], [-5.12, 4.93, 15.67], [-3.41, 3.94, 18.58], [-5.12, 2.96, 19.99], [-5.12, 4.93, 21.39], [-3.44, 3.91, 24.29], [-5.13, 2.98, 25.76], [-5.11, 4.95, 27.19], [-10.24, 3.93, 7.13], [-1.71, 8.85, 8.54], [-10.24, -3.94, 9.95], [-8.53, -4.93, 12.86], [0.0, 0.0, 14.26], [-10.24, -3.94, 15.67], [-8.53, -4.93, 18.58], [0.0, 0.0, 19.99], [-10.24, -3.94, 21.39], [-10.24, 3.93, 24.25], [-1.72, 8.86, 25.66], [-10.24, -3.96, 27.08], [-10.24, -1.98, 7.13], [-1.71, 2.94, 8.54], [-1.71, 4.92, 9.95], [-10.24, -1.97, 12.86], [-1.71, 2.96, 14.26], [-1.71, 4.93, 15.67], [-10.24, -1.97, 18.58], [-1.71, 2.96, 19.99], [-1.71, 4.93, 21.39], [-10.24, -1.96, 24.25], [-1.68, 2.91, 25.62], [-1.7, 4.85, 27.12], [-1.71, 6.89, 7.13], [-3.42, 5.9, 8.54], [-3.41, 7.88, 9.95], [-1.71, 6.9, 12.86], [-3.41, 5.91, 14.26], [-3.41, 7.88, 15.67], [-1.71, 6.9, 18.58], [-3.41, 5.91, 19.99], [-3.41, 7.88, 21.39], [-1.7, 6.87, 24.28], [-3.37, 5.86, 25.66], [-3.42, 7.81, 27.06], [-9.62, -3.27, 49.4], [-1.32, 3.15, 50.5], [-8.37, 0.74, 48.47], [-8.22, -1.79, 48.36], [-9.42, -2.99, 46.89], [-1.44, 3.04, 46.34], [-9.0, 0.14, 44.68], [-8.58, -2.14, 44.68], [-9.51, -3.11, 42.81], [-1.59, 2.89, 42.81], [-9.0, 0.14, 40.94], [-8.58, -2.14, 40.94], [-9.51, -3.11, 39.08], [-1.59, 2.89, 39.08], [-9.0, 0.14, 37.21], [-8.58, -2.14, 37.21], [-9.51, -3.11, 35.34], [-1.59, 2.89, 35.34], [-9.06, 0.11, 33.35], [-8.54, -2.12, 33.55], [-9.97, -3.6, 31.83], [-1.73, 3.24, 31.63], [-10.14, -0.87, 28.62], [-8.93, -2.3, 30.06], [-3.14, -1.49, 49.4], [-5.08, -0.99, 50.5], [-1.89, 2.51, 48.47], [-1.74, -0.02, 48.36], [-2.94, -1.22, 46.89], [-5.2, -1.09, 46.34], [-2.52, 1.91, 44.68], [-2.1, -0.36, 44.68], [-3.03, -1.34, 42.81], [-5.34, -1.25, 42.81], [-2.52, 1.91, 40.94], [-2.1, -0.36, 40.94], [-3.03, -1.34, 39.08], [-5.34, -1.25, 39.08], [-2.52, 1.91, 37.21], [-2.1, -0.36, 37.21], [-3.03, -1.34, 35.34], [-5.34, -1.25, 35.34], [-1.86, 1.77, 33.26], [-2.14, -0.43, 33.48], [-3.18, -1.22, 31.06], [-5.34, -1.11, 31.59], [-3.73, 0.28, 28.62], [-1.78, 0.14, 30.02], [-8.6, 3.24, 49.4], [-10.54, 3.74, 50.5], [-5.64, -1.63, 48.47], [-7.2, 4.71, 48.36], [-8.4, 3.51, 46.89], [-10.66, 3.64, 46.34], [-6.27, -2.22, 44.68], [-7.56, 4.36, 44.68], [-8.49, 3.39, 42.81], [-10.8, 3.48, 42.81], [-6.27, -2.22, 40.94], [-7.56, 4.36, 40.94], [-8.49, 3.39, 39.08], [-10.8, 3.48, 39.08], [-6.27, -2.22, 37.21], [-7.56, 4.36, 37.21], [-8.49, 3.39, 35.34], [-10.8, 3.48, 35.34], [-6.27, -2.2, 33.28], [-7.39, 4.46, 33.66], [-7.92, 3.12, 31.88], [-10.34, 3.51, 31.71], [-7.27, -3.45, 29.21], [-7.21, 4.43, 30.13], [-2.11, 5.01, 49.4], [-4.05, 5.51, 50.5], [-11.1, 3.1, 48.47], [-10.95, 0.57, 48.36], [-1.92, 5.28, 46.89], [-4.17, 5.41, 46.34], [-11.73, 2.51, 44.68], [-11.31, 0.23, 44.68], [-2.01, 5.17, 42.81], [-4.32, 5.25, 42.81], [-11.73, 2.51, 40.94], [-11.31, 0.23, 40.94], [-2.01, 5.17, 39.08], [-4.32, 5.25, 39.08], [-11.73, 2.51, 37.21], [-11.31, 0.23, 37.21], [-2.01, 5.17, 35.34], [-4.32, 5.25, 35.34], [-11.9, 2.97, 33.19], [-11.28, 0.46, 33.66], [-2.03, 5.51, 31.79], [-4.28, 5.48, 31.51], [-1.8, 8.08, 28.62], [-11.16, 0.58, 30.06], [-5.87, 0.87, 49.4], [-7.81, 1.38, 50.5], [-4.62, 4.87, 48.47], [-4.47, 2.34, 48.36], [-5.67, 1.15, 46.89], [-7.93, 1.27, 46.34], [-5.25, 4.28, 44.68], [-4.83, 2.0, 44.68], [-5.76, 1.03, 42.81], [-8.07, 1.11, 42.81], [-5.25, 4.28, 40.94], [-4.83, 2.0, 40.94], [-5.76, 1.03, 39.08], [-8.07, 1.11, 39.08], [-5.25, 4.28, 37.21], [-4.83, 2.0, 37.21], [-5.76, 1.03, 35.34], [-8.07, 1.11, 35.34], [-5.1, 4.25, 33.16], [-4.67, 2.06, 33.62], [-5.89, 1.22, 31.89], [-8.07, 0.94, 31.52], [-5.81, 3.36, 28.6], [-4.73, 1.93, 30.03]], "largest_force_eV_per_A": 0.033}, "notes_on_the_results": {"warnings": ["In r²SCAN's narrower gaps the two crystals' bands overlap, so charge that passes between them may make the offsets too small.", "The joined cell has rearranged, moving an atom of Cu in CuCl by 2.3 Å, and another search could end elsewhere."]}, "run_times": ["structure search with the learned potential PET-MAD and D3 (240 atoms): 527 s on 16 vCPUs (AMD EPYC).", "r²SCAN+rVV10 potentials and edges of a bulk crystal in our DFT code, 2 runs (2 to 3 atoms): 4 to 9 s each on 16 vCPUs (AMD EPYC, Intel Xeon).", "HSE06 band edges of a bulk crystal in our DFT code, 2 runs (2 to 3 atoms): 5 to 12 s each on 16 vCPUs (AMD EPYC, Intel Xeon).", "r²SCAN+rVV10 relaxation of a slab in our DFT code, 3 runs (120 to 240 atoms): 24 to 2,415 s each on 16 vCPUs (AMD EPYC, Intel Xeon).", "r²SCAN+rVV10 single point of a slab in our DFT code (240 atoms): 262 s on 60 vCPUs (Intel Xeon).", "r²SCAN+rVV10 single point of a slab in our DFT code, 2 runs (120 atoms): 29 to 184 s each on 16 vCPUs (Intel Xeon)."]}